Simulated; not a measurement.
{"formula": "HgIrCl6", "space_group": "C2", "property": "magnetic ordering temperature, exchange couplings and magnons", "method": {"name": "r²SCAN linear response, with a classical Monte Carlo", "program": "The DFT code and UppASD 6.0.2"}, "notes": ["These values belong to the calculated collinear order, which may well not be the real one, and another order would have others.", "The spins are turned slightly, with all the electrons free to relax, and the energy is mapped on E = −Σ J e·e over pairs of unit vectors, so a positive J favours parallel spins.", "The Curie–Weiss temperature is much rougher than an ordering temperature, and can have the wrong sign where couplings compete.", "A coupling's neighbours are the number of such pairs that an atom of its first site has, on average.", "The values leave out spin–orbit coupling.", "The remaining notes are on the crystal's structure and ground state.", "Without a U, r²SCAN+rVV10 can turn an insulating oxide or halide with moments into a metal.", "The magnetic orders were compared without spin–orbit coupling, which is strong on Ir, and can change which is lowest.", "r²SCAN+rVV10 can give a metal moments that are too large, or that the real one lacks, and can choose the wrong order."], "caution": "Some of these results are doubtful; see the notes after them.", "structure": {"cell": {"a": 6.443, "b": 11.198, "c": 5.935, "beta": 111.59}, "sites": [["Hg", "2a", 0, 0, 0], ["Ir", "2a", 0, 0.3302, 0], ["Cl", "4c", 0.2193, 0.3274, 0.7677], ["Cl", "4c", 0.2231, 0.4778, 0.2473], ["Cl", "4c", 0.2283, 0.1844, 0.249]], "relaxed_in": "r²SCAN+rVV10", "starting_structure": "a guess, made by putting other elements into another crystal's structure, and relaxing or resizing it with learned potentials"}, "values": {"curie_temperature_K": 102, "mean_field_temperature_K": 157, "curie_weiss_temperature_K": 157, "model_keeps_the_order": true, "magnon_bandwidth_meV": 147, "mean_spins_with_what_they_induce_μB": {"Ir": 0.99}, "chief_couplings": [{"pair": "Ir–Ir", "distance_Å": 5.94, "neighbours": 2, "J_meV": 3.5}, {"pair": "Ir–Ir", "distance_Å": 6.44, "neighbours": 2, "J_meV": 8.5}, {"pair": "Ir–Ir", "distance_Å": 6.46, "neighbours": 4, "J_meV": 5.6}, {"pair": "Ir–Ir", "distance_Å": 7.93, "neighbours": 4, "J_meV": 0.31}, {"pair": "Ir–Ir", "distance_Å": 10.24, "neighbours": 2, "J_meV": -1.1}, {"pair": "Ir–Ir", "distance_Å": 11.17, "neighbours": 4, "J_meV": -0.6}, {"pair": "Ir–Ir", "distance_Å": 12.04, "neighbours": 2, "J_meV": -0.9}]}, "ground_state": {"method": "r²SCAN+rVV10", "program": "dft", "energy_above_hull_meV_per_atom": null, "magnetic_order": "ferromagnetic", "kind_of_order_is_decided_in_this_method": false}, "notes_on_the_results": {"notes": ["An oxide or a halide without a gap is often a false metal, whose couplings can be far from the real crystal's.", "In this calculation it is a metal.", "All of one atom's couplings add up to: Ir +40.5 meV. The model fades them out between 12 and 24 Å, and each sum is of the faded ones, though the chief couplings are given whole.", "In the model this order is stable against every small turn, so no spiral, canting or other order lies lower.", "Moments this small change their size as they turn, which the model leaves out, so the temperatures may be wrong by a factor of two or more.", "The magnons are from linear spin-wave theory without anisotropy, and the stiffness D of ħω = Dq² is 338 meV Å², the geometric mean of three principal values that run from 160 to 570. That is an exchange stiffness A of 0.67 pJ/m. But the long waves depend too much on distant couplings for that to be given as a value. The higher magnons would be broadened by the electrons' spin flips. The model holds these small moments at a fixed size, so its magnons may be far off.", "The response is on a k-mesh of 525 points, with a smearing of 0.1 eV.", "A metal's distant couplings converge slowly. In our test on 142 metals of up to 16 atoms, by the force theorem, a k-mesh 1.5 times as fine, with the couplings faded out by 36 Å, changed the mean-field temperature by a median 1%. It changed those stiffnesses and magnon speeds that we would give as values by a median 3%, and one in ten by over 14%, and it reversed the order's stability against small turns in 9 of the metals.", "The remaining notes are on the crystal's structure and ground state.", "The energy above the hull isn't given, since it didn't pass our checks.", "The ground state's band gap isn't given, since it didn't pass our checks.", "The gap with spin–orbit coupling isn't given, since it didn't pass our checks.", "The magnetic order is undecided, since the lowest states are too close to rank with confidence."]}, "run_times": {"this_property": ["r²SCAN single point (8 atoms, 80 k-points, spin-polarised, light settings): 22 s on 4 vCPUs (Intel Xeon).", "r²SCAN single point with exchange couplings (8 atoms, 525 k-points, spin-polarised): 16 min on 8 vCPUs (Intel Xeon).", "UppASD, classical Heisenberg Monte Carlo temperature scan with the model's ground state and spin waves (1 spin and 154 couplings per cell, supercells of some thousands of spins): 2.9 min on 2 vCPUs (AMD EPYC).", "Together these used 2.2 vCPU-hours."]}}